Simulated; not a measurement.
{"formula": "Ba3Pd4As4", "space_group": "Pmmm", "property": "Bader charges", "method": {"name": "r²SCAN, with Bader's analysis of the density", "program": "our DFT code", "known_error": "In our tests on over 100 crystals, our DFT code's and VASP's mean charges of an element differed by 0.01 e in the median, and by about 0.3 e at most, in perchlorates, where our DFT code's match a calculation with all the electrons."}, "notes": ["Sites are numbered by element in the order of the structure's list, and are given only where an element's atoms differ by 0.05 e or more.", "A Bader charge is not an oxidation state: in a salt it's usually smaller, and in an alloy it also counts how the atoms share the space.", "Our own script averages the atoms' charges, and gives any maximum of the density on a bond between two like atoms of a non-metal or metalloid to those atoms.", "Electrons between the atoms, as in an electride, count as an atom's unless the density has a maximum there."], "structure": {"cell": {"a": 4.433, "b": 4.552, "c": 12.854}, "sites": [["Ba", "1a", 0, 0, 0], ["Ba", "2s", 0.5, 0, 0.2986], ["Pd", "1c", 0, 0, 0.5], ["Pd", "1h", 0.5, 0.5, 0.5], ["Pd", "2r", 0, 0.5, 0.1922], ["As", "2r", 0, 0.5, 0.3913], ["As", "2t", 0.5, 0.5, 0.1008]], "relaxed_in": "r²SCAN", "starting_structure": "a guess, made by putting other elements into another crystal's structure, and relaxing or resizing it with learned potentials"}, "values": {"mean_charges_e": {"Ba": 1.31, "Pd": -0.4, "As": -0.59}, "charges_of_unlike_sites_e": {"Pd1": -0.25, "Pd2": -0.26, "Pd3": -0.54, "As1": -0.45, "As2": -0.72}, "mean_basin_volumes_Å3": {"Ba": 25.3, "Pd": 22.3, "As": 23.6}}, "ground_state": {"method": "r²SCAN", "program": "our DFT code", "energy_above_hull_meV_per_atom": 0, "magnetic_order": "none"}, "notes_on_the_results": {"notes": ["The remaining notes are on the crystal's structure and ground state.", "An estimate puts this formula's other structure higher. It rests on a stored DFT result in VASP's r²SCAN, shifted by a fit to the scale of our DFT code's r²SCAN. Only the shift depends on a structure that a learned potential relaxed."]}, "run_times": {"this_property": ["Our DFT code, r²SCAN single point with Bader charges (11 atoms, 378 k-points): 15 s on 16 vCPUs (AMD EPYC)."]}}